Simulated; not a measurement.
{"property": "local vibrational modes of a defect", "host": "wurtzite AlN", "formula": "AlN", "defect": "Be on a site of Al paired with Ti on a site of Al", "symbol": "Be_Al–Ti_Al", "charge": "+1", "space_group_of_the_host": "P6_3mc", "series": ["Local modes of Be on a site of Al paired with another defect, in wurtzite AlN", "Local modes of Be_Al–Ti_Al in wurtzite AlN, by charge", "Local modes of Be_Al–Ti_Al(+1) across hosts"], "method": "Every value is calculated by DFT, and not measured, in the plane-wave PAW program VASP 6.6.1, and is in the meta-GGA r²SCAN unless it's under another method's name. The cell has 72 sites, on the lattice of r²SCAN in our DFT code, with one mean-value k-point, a cutoff of 500 eV and the PAW files Al, Be, N_GW_new and Ti_sv_GW. Its charge has a uniform background, and its forces no correction for that. Each run began with a rough one in PBEsol, from neutral atoms, whose mismatch in charge can set off a BRMIX warning there. The form and spin that it starts from were the lowest at this charge in HSE06, in a search of many sites, shapes and spins in our DFT code, on an earlier build, in which this charge is stable for some Fermi levels. That leaves out states whose carrier spreads into the host's bands. Such a search misses a lower form in about 4% of cases. r²SCAN relaxed that start, and moved the light atom (Be#1) by ±0.02 Å along three axes. The other force constants began as the perfect supercell's in r²SCAN, with guessed springs for new bonds. Those that a local mode needs were then calculated, by further moves along it, until at least 95% of it lay along calculated moves. That analysis is by our own code. To compare methods, the screened hybrid HSE06 and the GGAs PBEsol and RPBE were each set to relax the defect in that cell, and to move one light atom there along its stiffest axis. All keep that one lattice. Each method's own would change its values. There is no dispersion term, spin–orbit coupling, temperature or zero-point expansion of the lattice.", "lab_check": "For modes of heavier atoms, r²SCAN passed a check against 45 measured lines in semiconductors, with none in an oxide. It found no mode for one. Its harmonic values of the rest were 2.0% off on average and 9% at worst, and its changes between defects in one host were 8% off, with the right sign in 269 of the 270 that were over 3%. HSE06 was about 2% off, and PBEsol and RPBE 3 to 4% too low. Over both H and heavier atoms, 45 isotope shifts were 4.6% off. Most of the measured lines were read in abstracts, reviews and tables, and no mode in a gap of the host's bands was among them.", "known_error": "In 95 defects in oxides, nitrides and other crystals with wide gaps, a cell of about twice this size changed local modes by 0.5% on average and 2.6% at most, but for one that relaxed otherwise. A 2×2×2 k-mesh changed those of about 120 defects by 0.2% on average and 3% at most. Harder PAW files at 950 eV changed 115 defects' modes by 0.5% on average and 7% at most. Moving every atom changed three defects' by at most 0.2%. A mode near a band's edge can count as local in one cell and not in another, and one can be missed if it's weakly localised, above all in a gap, or if it lies mostly on a displaced neighbour. Under 1,000 cm⁻¹ HSE06's values, which come from its forces, are now and then rough. ", "definitions": "A local mode here lies outside the perfect crystal's phonon bands (over 1% above their top, or in a gap and 2.5% clear of them), and has at least 30% of its kinetic energy on the light atoms and their neighbours. The defect's other atoms may have modes of their own, which are given apart, and only where they were calculated and lie over 2% above the bands. The point group is that of the atoms within about 3 Å of the defect, to 0.05 Å. Modes that it makes degenerate are given as one, at their mean, since the cell's shape and its k-points can split them, and can lower the point group too. Wavenumbers are harmonic unless they're called anharmonic, and are for each element's commonest isotope. Whether a mode shows in infrared absorption or Raman scattering isn't calculated. A light atom's force constants and own wavenumbers are with every other atom held, along its three principal axes, and aren't lines of a spectrum. Its quartiles are those of the wavenumbers among which its kinetic energy along that axis is shared once all atoms move. Inside the host's bands these are rough, since they rest mostly on the perfect crystal's force constants, and are no sharp lines. A small v is a vacancy.", "notes": ["In the search this charge was not stable in r²SCAN, so it may not occur in equilibrium."], "structure_in_r²SCAN": {"shape": "One Ti lies on a 4-fold site of Al, with 4 N at 1.92 Å. One Be lies 0.40 Å from a 4-fold site of Al, with 3 N at 1.70 to 1.78 Å. Those two atoms are 2.81 Å apart.", "point_group": "Cs", "atoms_Å": {"Be#1": "0.000 0.000 0.000", "N#2": "0.044 -1.692 -0.181", "N#3": "-1.445 0.884 -0.179", "N#4": "1.531 0.886 -0.203", "Ti#5": "1.593 0.922 -2.120", "N#6": "0.041 0.023 2.551"}, "largest_force_left_eV/Å": 0.007}, "electrons_in_r²SCAN": {"net_spin_μB": 1, "moments_in_the_atoms'_spheres_μB": {"N#6": 0.53}, "least_gap_within_one_spin_at_the_k_point_eV": 1.26, "energies_of_other_net_spins_above_it_unrelaxed_eV": {"3 μB": 4.37}}, "top_of_the_host's_phonon_bands_in_r²SCAN": "898 cm⁻¹, from the force constants of a perfect cell of 160 sites. Those lack the long-range field of the longest longitudinal optical waves, which may lie higher, or in a gap. Without that field a gap among the optical bands can also close, and a mode in it then isn't listed.", "local_modes": "In r²SCAN none was found about Be#1, whose motion is shared among the host's own modes, or only weakly localised.", "light_atoms_in_r²SCAN": [{"atom": "Be#1", "neighbours_Å": {"N#2": 1.702, "N#3": 1.703, "N#4": 1.78}, "principal_axes": [{"axis": "-0.50 0.87 0.00", "force_constant_eV/Å²": 14.8, "own_wavenumber_cm⁻¹": 669, "quartiles_cm⁻¹": [560, 720, 760]}, {"axis": "0.87 0.50 -0.02", "force_constant_eV/Å²": 11.4, "own_wavenumber_cm⁻¹": 587, "quartiles_cm⁻¹": [520, 590, 670]}, {"axis": "0.01 0.01 1.00", "force_constant_eV/Å²": 6.77, "own_wavenumber_cm⁻¹": 452, "quartiles_cm⁻¹": [360, 430, 470]}]}], "own_wavenumber_of_Be#1_along_its_stiffest_axis": {"by_method_cm⁻¹": {"r²SCAN": 669, "HSE06": 690, "PBEsol": 645, "RPBE": 661}, "methods'_range_as_%_of_their_mean": 6.7}, "bonds_by_method_Å": {"mean from Be#1 to N#2 and N#3": {"r²SCAN": 1.703, "HSE06": 1.699, "PBEsol": 1.711, "RPBE": 1.707}}, "host_crystal": {"primitive_cell_Å": ["3.1071 0.0000 0.0000", "-1.5536 2.6908 0.0000", "0.0000 0.0000 4.9789"], "supercell_matrices": {"72 sites": [[-3, -1, -1], [3, 1, -1], [0, -3, 1]]}}, "run_times": ["r²SCAN relaxation, force constants and local modes, in VASP, in the small cell (72 atoms): 1,851 s on 16 vCPUs (Intel Xeon).", "HSE06 relaxation and displacements, in VASP, in the small cell (72 atoms): 839 s on 32 vCPUs (AMD EPYC).", "PBEsol relaxation and displacements, in VASP, in the small cell (72 atoms): 312 s on 16 vCPUs (Intel Xeon).", "RPBE relaxation and displacements, in VASP, in the small cell (72 atoms): 301 s on 16 vCPUs (Intel Xeon).", "r²SCAN single point at another spin, in VASP, in the small cell (72 atoms): 121 s on 16 vCPUs (AMD EPYC)."]}